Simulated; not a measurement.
{"property": "the segregation of a surface solute to a step, and its effect on the step's energy", "crystal": "fcc Cu", "terrace": "(111)", "step": "the B step (close-packed, with a triangular microfacet)", "guest": "Zn", "series": ["Solutes at the B step (close-packed, with a triangular microfacet) on Cu(111), by the guest", "Zn as a solute at steps, by the surface and its step"], "method": "Plane-wave PAW DFT in VASP 6.6.1, in r²SCAN+rVV10, PBEsol and RPBE, with the datasets Cu and Zn (made for PBE), a cutoff of 400 eV and 0.3 eV of first-order Methfessel–Paxton smearing, from which the energies are extrapolated to none. In rVV10, b is 11.95. PBEsol relaxed the atoms, keeping their symmetry, until no force passed 0.020 eV/Å, with rough real-space projectors and 8 k-points in the whole zone. Each method's energy is a single point on that structure, stretched to the method's own bulk lattice, on 40 k-points in PBEsol and as dense a mesh in the others. The runs have no spin. There is no spin–orbit, zero-point or thermal term. No reconstruction was tried, though some real faces and edges have one. The slab is a (332) vicinal face of 81 atoms, about 5 layers thick with its lowest 39 atoms held, whose terraces are 11.7 Å wide. It has one guest in each 7.6 Å along the steps. The k-mesh is about 1.4 times as dense each way as our usual one. All sites share that cell and k-mesh, and the single points have a dipole correction.", "definitions": "The guest took the place of one Cu atom in the top layer: in the terrace's middle, in the step's edge, or in its foot, which is the lower terrace's first bare row. It was also added against the step, where the next row would begin, and in each sort of hollow in the terrace's middle. Those slabs have one more Cu atom, which is counted at the bulk metal's energy, as if it came from a kink. Deeper sites, kinks and pairs of guests weren't tried, and any of them may lie lower. The binding is the lowest energy in the terrace's middle less the lowest at the step, so a positive one means that the guest gathers at steps. The ratio of occupancies is the Boltzmann factor of that alone, for dilute guests in equilibrium. The change in the step's energy is for moving one guest from the terraces to each 7.6 Å of step. Distances are PBEsol's, with the edge and the terrace's plane taken at the unrelaxed sites, and neighbours' coordinates are along the step, across it towards the lower terrace, and up from the terrace. A change in the work function is from the clean slab's, is converged only to about 0.04 eV, and is left out where a run's density hadn't settled enough for that.", "known_errors": "This method missed our check against 30 observations of whether a guest gathers at steps, which asked it to beat always guessing steps. The sign of r²SCAN+rVV10's binding was right in 27 of the 29 that it was run on, and PBEsol's and RPBE's in 28 of 30, exactly as many as by that guess. Every wrong sign was that of a binding within about 0.06 eV of zero, and r²SCAN+rVV10's for Fe in Pt compared unlike magnetic states. The test is weak: only two of the observed guests stay on terraces, several were seen as rows and not as single atoms, and it doesn't test the binding's size. Those counts are for our usual k-mesh. On a denser one, r²SCAN+rVV10's binding of S on Cu(100) goes from just under zero to 0.02 eV, which makes that sign wrong too. The cell's size is the largest numerical error that we found. In PBEsol tests of guests on Cu, Mo and Ru, terraces about 1.5 times as wide moved the binding by 0.01 to 0.12 eV, which is 5 to 40% of those over 0.1 eV. From five to seven layers, that of Cu in Mo ranged from 0.30 to 0.35 eV. From five to eight, that of In in Cu fell from 0.13 to 0.09 eV, though on a denser k-mesh only from 0.11 to 0.10. Denser meshes moved four guests' bindings by at most 0.02 eV (17%), but that of S on a thinner slab of Cu(100) from 0.03 to 0.06 eV. For 40 guests on Cu and Ag that we chose for their sensitivity to the mesh, one 1.4 times as dense each way as our usual one moved the bindings by a median of 0.03 eV and by at most 0.05 eV, and those over 0.1 eV by 4 to 30%. On Al, a mesh 1.7 times as dense each way as our usual one moved them by up to 0.05 eV, which took that of Ag from 0.25 to 0.20 eV (20%). Relaxing in each method moved those of In and O on Cu, which have no spin, by under 0.01 eV (5%). In r²SCAN+rVV10 it lowered that of Mo in Cu, whose moment differs between methods, by 0.03 eV (19%). Randomly moved starts found no lower site in four cases.", "binding_to_the_step_eV": {"r²SCAN+rVV10": 0.05, "PBEsol": 0.06, "RPBE": 0.03}, "agreement": "Its sign is too close to tell in at least one method, which is within 0.05 eV of zero.", "energies_relative_to_that_in_the_terrace_eV": {"in the edge": {"r²SCAN+rVV10": -0.05, "PBEsol": -0.06, "RPBE": -0.03}, "in the foot": {"r²SCAN+rVV10": 0.19, "PBEsol": 0.18, "RPBE": 0.16}, "added against the step": {"r²SCAN+rVV10": 0.19, "PBEsol": 0.18, "RPBE": 0.14}, "added on the terrace": {"r²SCAN+rVV10": 0.74, "PBEsol": 0.73, "RPBE": 0.52}}, "lowest_at_the_step": {"r²SCAN+rVV10": "in the edge", "PBEsol": "in the edge", "RPBE": "in the edge"}, "check_of_the_k_mesh": "On the relaxations' mesh, which is about 2.1 times as coarse each way, PBEsol's binding changes by -57 meV (102%), and its energies relative to the terrace by up to 57 meV.", "log10_of_the_ratio_of_the_best_step_site's_occupancy_to_the_best_terrace_site's": {"25 °C": {"r²SCAN+rVV10": 0.8, "PBEsol": 1.0, "RPBE": 0.5}, "200 °C": {"r²SCAN+rVV10": 0.5, "PBEsol": 0.6, "RPBE": 0.3}, "400 °C": {"r²SCAN+rVV10": 0.4, "PBEsol": 0.4, "RPBE": 0.2}}, "change_in_the_step's_energy_at_this_coverage_meV_per_ang": {"r²SCAN+rVV10": -7, "PBEsol": -7, "RPBE": -4}, "clean_step_energy_from_thicker_slabs_meV_per_ang": {"r²SCAN+rVV10": 125, "PBEsol": 119, "RPBE": 84}, "sites": [{"site": 1, "place": "in the terrace", "nearest_atoms": "6 Cu of the terrace at 2.52 to 2.54 Å and 3 Cu beneath the surface at 2.63 to 2.64 Å", "above_the_terrace's_plane_ang": 0.12, "energy_relative_to_that_in_the_terrace_eV": {"r²SCAN+rVV10": 0.0, "PBEsol": 0.0, "RPBE": 0.0}, "change_in_the_work_function_eV": {"PBEsol": -0.01}, "neighbours_from_the_guest_ang": ["Cu 1.27 -2.17 -0.12", "Cu 1.27 2.17 -0.17", "Cu -1.27 -2.17 -0.12", "Cu -1.27 2.17 -0.17", "Cu 2.53 0.00 -0.15", "Cu -2.53 0.00 -0.15", "Cu 1.26 0.70 -2.20", "Cu -1.26 0.70 -2.20", "Cu 0.00 -1.48 -2.19"]}, {"site": 2, "place": "in the edge", "nearest_atoms": "1 Cu beneath the surface at 2.51 Å, 2 Cu of the foot at 2.51 Å, 2 Cu of the terrace at 2.52 Å and 2 Cu of the edge at 2.53 Å", "beyond_the_edge_ang": -0.05, "above_the_edge_ang": -0.06, "energy_relative_to_that_in_the_terrace_eV": {"r²SCAN+rVV10": -0.05, "PBEsol": -0.06, "RPBE": -0.03}, "neighbours_from_the_guest_ang": ["Cu 0.00 -1.41 -2.08", "Cu -1.26 0.84 -2.00", "Cu 1.26 0.84 -2.00", "Cu -1.27 -2.18 -0.01", "Cu 1.27 -2.18 -0.01", "Cu 2.53 -0.05 -0.08", "Cu -2.53 -0.05 -0.08"]}, {"site": 3, "place": "in the foot", "nearest_atoms": "2 Cu of the edge at 2.48 Å, 2 Cu of the terrace at 2.50 Å, 2 Cu of the foot at 2.53 Å and 5 Cu beneath the surface at 2.54 to 2.63 Å", "beyond_the_edge_ang": 0.82, "above_the_edge_ang": -2.03, "energy_relative_to_that_in_the_terrace_eV": {"r²SCAN+rVV10": 0.19, "PBEsol": 0.18, "RPBE": 0.16}, "neighbours_from_the_guest_ang": ["Cu 1.27 -0.94 1.91", "Cu -1.27 -0.94 1.91", "Cu 1.27 2.15 -0.04", "Cu -1.27 2.15 -0.04", "Cu 2.53 -0.03 -0.03", "Cu -2.53 -0.03 -0.03", "Cu 1.27 0.63 -2.11", "Cu -1.27 0.63 -2.11", "Cu 1.27 -2.29 -0.10", "Cu -1.27 -2.29 -0.10", "Cu 0.00 -1.55 -2.12"]}, {"site": 4, "place": "added against the step", "nearest_atoms": "1 Cu of the foot at 2.43 Å, 2 Cu of the terrace at 2.47 Å and 2 Cu of the edge at 2.51 Å", "beyond_the_edge_ang": 2.1, "above_the_edge_ang": -0.12, "energy_relative_to_that_in_the_terrace_eV": {"r²SCAN+rVV10": 0.19, "PBEsol": 0.18, "RPBE": 0.14}, "change_in_the_work_function_eV": {"PBEsol": -0.09}, "neighbours_from_the_guest_ang": ["Cu 0.00 -1.36 -2.01", "Cu -1.27 0.87 -1.94", "Cu 1.27 0.87 -1.94", "Cu -1.25 -2.17 0.03", "Cu 1.25 -2.17 0.03"]}, {"site": 5, "place": "added on the terrace, in an hcp hollow", "nearest_atoms": "3 Cu of the terrace at 2.41 to 2.42 Å", "above_the_terrace's_plane_ang": 1.85, "energy_relative_to_that_in_the_terrace_eV": {"r²SCAN+rVV10": 0.74, "PBEsol": 0.73, "RPBE": 0.52}, "change_in_the_work_function_eV": {"PBEsol": -0.4}, "neighbours_from_the_guest_ang": ["Cu -1.29 -0.72 -1.90", "Cu 1.29 -0.72 -1.90", "Cu 0.00 1.50 -1.91"]}, {"site": 6, "place": "added on the terrace, in an fcc hollow", "nearest_atoms": "3 Cu of the terrace at 2.41 to 2.42 Å", "above_the_terrace's_plane_ang": 1.86, "energy_above_this_place's_lowest_in_the_relaxations_eV": {"PBEsol": 0.01}}], "clean_slab_in_PBEsol": {"work_function_eV": 4.75, "atom_of_the_terrace": {"neighbours_within_3.0_ang": 9, "filled_d_states'_centre_relative_to_the_Fermi_level_eV": -2.59}, "atom_of_the_foot": {"neighbours_within_3.0_ang": 11, "filled_d_states'_centre_relative_to_the_Fermi_level_eV": -2.82}, "atom_of_the_edge": {"neighbours_within_3.0_ang": 7, "filled_d_states'_centre_relative_to_the_Fermi_level_eV": -2.44}}, "bulk_lattices_ang": {"r²SCAN+rVV10": {"a": 3.571}, "PBEsol": {"a": 3.57}, "RPBE": {"a": 3.677}}, "run_times": ["r²SCAN+rVV10 fit of a bulk lattice, in VASP (1 atoms): 269 s on 16 vCPUs (AMD EPYC).", "PBEsol fit of a bulk lattice, in VASP (1 atoms): 50 s on 16 vCPUs (AMD EPYC).", "RPBE fit of a bulk lattice, in VASP (1 atoms): 55 s on 16 vCPUs (AMD EPYC).", "PBEsol relaxation of a slab, in VASP (27 atoms): 444 s on 16 vCPUs (AMD EPYC).", "PBEsol relaxation of a slab, in VASP, 6 runs (81 to 82 atoms): 577 to 1,033 s each on 32 vCPUs (AMD EPYC, Intel Xeon).", "PBEsol single point of a slab, in VASP, 6 runs (81 to 82 atoms): 1,381 to 2,408 s each on 32 vCPUs (AMD EPYC, Intel Xeon).", "r²SCAN+rVV10 single point of a slab, in VASP, 5 runs (81 to 82 atoms): 1,590 to 4,024 s each on 32 vCPUs (AMD EPYC, Intel Xeon).", "RPBE single point of a slab, in VASP, 5 runs (81 to 82 atoms): 1,175 to 2,651 s each on 32 vCPUs (AMD EPYC, Intel Xeon)."]}